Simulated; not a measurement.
{"formula": "Sr3La", "space_group": "P6_3/mmc", "property": "magnetic ground state among collinear orders", "method": {"name": "r²SCAN", "program": "dft", "known_error": "On metals with no moment on V to Ni or in an f shell in our tests, it told rightly whether a magnet has a net moment or is an antiferromagnet in 4 of 7, gave moments to 7 of 18 that have no magnetic order, and made weak magnets' moments several times too large. Its competing phases and elements may have used any of our builds. Put on one zero, their energies agreed within 0.13 meV per atom in nine of ten, but about one magnetic run in fifty ended in another state."}, "notes": ["The moments are spins alone, and a site's is that within a sphere whose radius is about 0.4 of its atom's shortest bond.", "The polarisation is averaged over about 0.1 eV.", "r²SCAN can give a metal moments that are too large, or that the real one lacks, and can choose the wrong order."], "caution": "Some of these results are doubtful; see the notes after them.", "structure": {"cell": {"a": 8.354, "c": 6.737}, "sites": [["Sr", "6h", 0.8299, 0.6598, 0.25], ["La", "2c", "1/3", "2/3", 0.25]], "relaxed_in": "r²SCAN", "starting_structure": "a guess, made by putting other elements into a known structure and scaling its cell"}, "values": {"magnetic_order": "ferromagnetic", "kind_of_order_is_decided_in_this_method": true, "net_moment_μB_per_formula_unit": 1.11, "magnetisation_T": 0.063, "site_moments_μB": {"Sr": 0.11, "La": 0.5}, "spin_polarisation_at_fermi_level_percent": 62, "list_of_orders": [{"order": "parallel spins", "energy_meV_per_magnetic_atom": 0}, {"order": "spins opposed in all of the La–La pairs at 5.88 Å (0.8 μB on La)", "energy_meV_per_magnetic_atom": 54}, {"order": "spins opposed in half of the La–La pairs at 5.88 Å (0.8 μB on La)", "energy_meV_per_magnetic_atom": 58}, {"order": "spins opposed in 2/3 of the La–La pairs at 5.88 Å (0.9 μB on La)", "energy_meV_per_magnetic_atom": 80}]}, "ground_state": {"method": "r²SCAN", "program": "dft", "energy_above_hull_meV_per_atom": 103}, "notes_on_the_results": {"notes": ["By their coarse meshes of k-points, the list's energies can be several meV off.", "This is the lowest state found from six collinear starts. The list's distances and energies, per La, are from rougher runs with fewer k-points, on the structure relaxed from parallel spins. With the two compared states relaxed and with the full k-points, the best other state (spins opposed in half of the pairs at 5.88 Å) lies 51 meV per La higher. The list leaves out further states, from +137 up."]}}